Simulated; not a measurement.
{"reaction": "Pt(CH3)(cod)Cl + HCl → Pt(cod)Cl2 + CH4", "what": "Protolysis in the gas: the Cl of HCl takes the place of CH3 on Pt, and that leaves with its H.", "abbreviations": {"cod": "1,5-cyclooctadiene, C8H12"}, "about": "One reaction of two uncharged molecules in the gas. The first is a precursor for atomic layer or chemical vapour deposition, a fragment of one or the product of its earlier exchanges, and the other a co-reactant, etchant, by-product or radical that it may meet. Such reactions run where doses overlap, and are only analogues of those on a surface. The reaction was listed by rule, so the same pair may react faster in another way, and its molecules may never have been made. Each is taken as a monomer, though some, such as BH3 and many of Al's, dimerise. Formulas show which atoms are joined, and no multiple bonds.", "method": {"program": "PySCF 2.15.1, in Gaussian basis sets with density fitting. Elements beyond Kr have scalar-relativistic core potentials, and lighter ones no relativity.", "search": "The learned potential OrbMol-v2 searched each molecule's shapes, conformers and spins. It sought the path from random guesses with the bonds half made, and by drawing the free molecules together, and followed each saddle down on both sides. Isomers of one complex are taken to interconvert freely.", "structures": "The lowest few forms of each molecule and the lowest path's saddles were relaxed in ωB97X-D3(BJ), in def2-TZVP with def2-SVP on C and H. So were that path's intermediates, and the reactants' complex and the deepest one where the potential binds them by over 34 kJ/mol, in one whole spin. That functional also gave the harmonic vibrations (by finite differences), the dipoles, the Mayer bond orders and the Hirshfeld charges, whose free atoms are spherical, spin-restricted Hartree–Fock ones.", "energies": "Single points on those structures in def2-TZVPD, with no counterpoise correction. ωB97M-V is the main method, and each molecule has the spin that is lowest in it. Open shells are unrestricted, and so is a singlet saddle, pair's complex or molecule with a partly filled d shell, where ωB97X-D3(BJ) finds that lower. Those states were tested for stability only in that functional, from which the others start. The d⁰ molecules of Cr, Ru and Os were tested too, unless a doubt says otherwise, but are taken as open shells only where all four functionals prefer that by 8 kJ/mol or more, since exact exchange favours it. Other singlet molecules are restricted and untested. r²SCAN has no exact exchange, and usually puts barriers too low. Spin–orbit coupling is left out, but for the levels of free O, OH and halogen atoms, which are from separate first-order PBE0 runs in our DFT code.", "thermal_terms": "Ideal gases at 1 bar, of rigid rotors with unscaled harmonic vibrations, each in one conformer. The entropy of modes under about 100 cm⁻¹ is damped by Grimme's formula. All the methods share these terms.", "rates": "Transition-state theory from the free reactants over each saddle, with Eckart's tunnelling. That is in series with their meeting, as hard spheres 5 Å across, and with the products' parting, by detailed balance with such a meeting (or for a single product, with its falling apart at kT/h). They're forward rates, in the limit of high pressure, with any complex in a steady state. An error of 10 kJ/mol changes one eightfold at 300 °C. The shared entropies' error can be tenfold too, and isn't in the spread."}, "known_errors": ["Against measurements on small molecules, ωB97M-V missed three of our five marks. Its reaction enthalpies are off by 7 kJ/mol on average (8%) in 27 cases with no transition metal, which passed, and by 20 (24%) in 14 with one, which missed. Its 16 rates of abstraction are off threefold on average, which passed. Its 12 other rates are off twentyfold, and their changes between like cases by 106%, which missed. The worst are its only two of transition metals: Ti(NMe2)4 with NH3 is ten million times too slow, for no known reason, and Fe(CO)4 with H2, which changes spin, 20,000 times too fast. Its 20 activation energies are off by 7 kJ/mol (42%), which missed. In that order CCSD(T), which lacks that Ti case, is off by 6%, 16%, elevenfold, eightfold and 21%. Four more cases have no calculated rate. Nearly all the rates are of silanes and germanes, and none is of Mo, W, Ru, Rh or Ir, nor of an exchange between centres, a silylation, an addition to an oxo or a transfer of O.", "In 47 random cases with a rate, most of them small, a separate search from other random starts gave one over ten times higher in 1 (2%), by 300,000 times, and over ten times lower in 2.", "DFT refines only the potential's lowest saddle for a stage, unless that fails. "], "molecules": {"Pt(CH3)(cod)Cl": {"spin": "singlet", "reacting_bonds": ["Pt–C 2.04 Å, order 0.92"], "charges_e": ["Pt +0.39"], "dipole_D": 6.58, "symmetry_number": 1}, "HCl": {"spin": "singlet", "reacting_bonds": ["H–Cl 1.28 Å, order 0.99"], "dipole_D": 1.26, "symmetry_number": 1}, "Pt(cod)Cl2": {"spin": "singlet", "reacting_bonds": ["Pt–Cl 2.29 Å, order 0.81"], "charges_e": ["Pt +0.42"], "dipole_D": 8.92, "symmetry_number": 2}, "CH4": {"spin": "singlet", "reacting_bonds": ["H–C 1.10 Å, order 1.00"], "dipole_D": 0.0, "symmetry_number": 12}}, "reaction_enthalpy_at_298_K_kJ_mol": {"ωB97M-V": -86.0, "PW6B95-D3(BJ)": -94.0, "PBE0-D3(BJ)": -90.3, "r²SCAN-D4": -93.7, "range": "8.0 kJ/mol, 9% of their mean size", "signs": "agree"}, "of_which_zero_point_kJ_mol": 7.7, "reaction_entropy_at_298_K_J_mol_K": -14.6, "ωB97M-V_reaction_free_energy_at_1_bar_kJ_mol": {"100 °C": -80.5, "200 °C": -78.9, "300 °C": -77.0, "400 °C": -75.0}, "paths": [{"whole_spin": "singlet", "tries": 224, "path": "The lowest found. A lower one may exist.", "stages": [{"imaginary_mode_cm-1": "897i", "enthalpy_over_the_free_reactants_at_298_K_kJ_mol": {"ωB97M-V": 83.6, "PW6B95-D3(BJ)": 79.2, "PBE0-D3(BJ)": 69.2, "r²SCAN-D4": 63.5, "range": "20.1 kJ/mol, 27% of their mean size", "signs": "agree"}, "of_which_zero_point_kJ_mol": 1.4, "entropy_at_298_K_J_mol_K": -153.8, "parting": ["Pt–C 2.24 Å, order 0.51", "H–Cl 1.74 Å, order 0.39"], "forming": ["Pt–Cl 2.97 Å, order 0.25", "H–C 1.31 Å, order 0.48"], "other_bonds_between_the_two": ["Pt–H 1.94 Å, order 0.13"], "charge_on_the_first_reactants_atoms_e": 0.37, "structure_Å": "Pt 0.00 0.00 0.00; C -2.15 0.54 -0.31; H -2.93 -0.08 0.15; H -1.87 1.35 0.39; H -2.51 1.04 -1.22; C 1.98 0.05 0.85; H 2.34 1.06 0.64; C 1.95 -0.84 -0.23; H 2.29 -0.45 -1.20; C 1.82 -2.34 -0.16; H 1.49 -2.68 -1.16; H 2.81 -2.79 0.02; C 0.80 -2.83 0.88; H 0.42 -3.81 0.58; H 1.26 -2.96 1.87; C -0.39 -1.89 1.01; H -1.32 -2.24 0.55; C -0.49 -0.83 1.93; H -1.50 -0.48 2.16; C 0.57 -0.41 2.92; H 0.31 0.60 3.26; H 0.53 -1.06 3.80; C 1.99 -0.39 2.31; H 2.62 0.30 2.89; H 2.47 -1.38 2.40; Cl 0.54 1.72 -1.42; Cl -1.19 -1.68 -2.14; H -1.58 -0.39 -1.05"}], "lowest_complexes_found": [{"what": "the reactants' complex", "enthalpy_over_the_free_reactants_at_298_K_kJ_mol": {"ωB97M-V": -31.1, "PW6B95-D3(BJ)": -30.4, "PBE0-D3(BJ)": -33.1, "r²SCAN-D4": -31.6, "range": "2.7 kJ/mol, 9% of their mean size", "signs": "agree"}, "entropy_at_298_K_J_mol_K": -129.6, "parting": ["Pt–C 2.04 Å, order 0.94", "H–Cl 1.30 Å, order 0.89"], "forming": ["Pt–Cl 3.69 Å, order 0.07", "H–C 3.57 Å, order 0.00"], "charge_on_the_first_reactants_atoms_e": 0.07}]}], "rates": {"°C": [100, 200, 300, 400], "log10_rate_constant_cm3_per_molecule_and_s": {"ωB97M-V": [-25.9, -23.4, -21.7, -20.5], "PW6B95-D3(BJ)": [-25.3, -22.9, -21.3, -20.2], "PBE0-D3(BJ)": [-23.9, -21.8, -20.4, -19.4], "r²SCAN-D4": [-23.1, -21.2, -19.9, -19.0], "range": [2.8, 2.2, 1.8, 1.5]}, "ωB97M-V_log10_chance_per_collision": [-16.5, -14.1, -12.4, -11.2], "ωB97M-V_limited_at_300_°C_by": "a saddle", "ωB97M-V_tunnelling_factor_at_the_highest_saddle": [1.7, 1.4, 1.3, 1.2]}, "run_times": ["search over shapes, conformers and spins, with the learned potential OrbMol-v2 (26 atoms): 125 s on 16 vCPUs (AMD EPYC).", "ωB97X-D3(BJ) relaxations and vibrations, and single points in four functionals, in PySCF, 2 runs (23 to 26 atoms): 2,224 to 2,769 s each on 8 vCPUs (AMD EPYC).", "search over shapes, conformers and spins, with the learned potential OrbMol-v2, 3 runs (2 to 23 atoms): 9 to 82 s each on 4 vCPUs (AMD EPYC, Intel Xeon).", "ωB97X-D3(BJ) relaxations and vibrations, and single points in four functionals, in PySCF, 2 runs (2 to 5 atoms): 8 to 15 s each on 4 vCPUs (AMD EPYC).", "search for a reaction's path, with the learned potential OrbMol-v2, 2 runs (28 atoms): 2,041 to 2,451 s each on 16 vCPUs (AMD EPYC).", "ωB97X-D3(BJ) saddle search and vibrations, and single points in four functionals, in PySCF (28 atoms): 3,810 s on 16 vCPUs (AMD EPYC).", "ωB97X-D3(BJ) relaxation of a complex, its vibrations, and single points in four functionals, in PySCF (28 atoms): 3,867 s on 16 vCPUs (AMD EPYC)."]}